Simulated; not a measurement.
{"material": "I4/mmm Bi₂O₂Se(101) on Pmn2₁ AgCu₂PS₄(010)", "family": "junctions of semiconductors and insulators", "design": {"substrate": "AgCu2PS4", "film": "Bi2O2Se", "fit": 1}, "method": "One abrupt interface between two stoichiometric slabs in vacuum, at 0 K, with the film strained to the substrate. Indices are on the axes of each space group's standard setting. Each crystal was relaxed beforehand in r²SCAN+rVV10 in VASP. The learned potential PET-MAD ranked its faces and endings, and with D3 chose the arrangement, and but for magnetic metals and some other magnets set the film's thinning and inner displacements and each slab's far face, which DFT holds as they are. r²SCAN+rVV10 in our DFT code (PAW, 480 eV, dipole correction) relaxed up to 6 Å on each side of the interface, and the same atoms of each slab alone, for up to three pairs of endings. The values are those of the pair with the highest work of separation less the cost of its two cuts, which is the potential's. Band edges are those of the unstrained bulk crystals in HSE06, plus any spin–orbit shift, lined up by the atoms' potentials in each slab's middle, and followed to the interface along any field there. The spin–orbit shifts of Bi₂O₂Se are HSE06's own, on that build. They're how far the whole zone's edges move, against the mean potential, when the coupling is turned on. The spin–orbit shifts of AgCu₂PS₄ are from r²SCAN in VASP.", "check_against_measurements": {"summary": "The valence offsets were compared with published measurements on 103 pairs, whatever face was measured, and the conduction offsets on 40, many of them derived from measured gaps. They were 0.91 and 0.93 eV off (root mean square). Half of the valence offsets were within 0.38 eV, but 19 missed by over 1 eV, and the worst by 3.9 eV. Sorted afterwards, those with a face that is said to be made neutral by a partly filled plane, or with a warning of a field, did no better than predicting no change, and those with a gap of over 6 eV were about 1.2 eV off. The work and the dipole are unchecked. About a fifth of the library was added after this comparison: most of its magnets, ordered alloys and semimetals, every crystal of over 24 atoms, and those with Pr, Nd or a noble gas.", "properties": {"valence offset": {"bar": "missed, with a mean error in a change of 0.92 eV, against a bar of 0.35 and 1.76 for predicting no change", "least_change_taken_as_resolved": "0.95 eV"}, "conduction offset": {"bar": "missed, with a mean error in a change of 0.70 eV, against a bar of 0.35 and 1.42 for predicting no change", "least_change_taken_as_resolved": "0.95 eV"}}}, "known_limit": "Our DFT code often warns that a k-mesh, which is shifted off Γ, lacks the crystal's symmetry. For 107 bulk crystals with that warning, the HSE06 gaps were within 0.1 eV of VASP's. Its effect on the slabs is untested.", "warnings": ["Nothing tests how far the two crystals would react in time, or whether this interface could be grown. Other faces, endings or oxygen contents can give very different values."], "caution": "Some of these results are doubtful; see the notes after them.", "substrate": {"formula": "AgCu2PS4", "space_group": "Pmn2_1", "lattice_lengths_A": [7.581, 6.244, 6.148], "face": "(010)", "cells_in_the_ending": 1, "outer_planes_before_relaxing": "Cu₂S₂, PS at 0.8 Å, AgS at 1.2 Å, AgS at 3.0 Å", "on_the_relaxed_bare_face": "each element's outermost atom lies at a depth of 0.0 Å for S, 0.8 Å for Cu, 0.9 Å for P and 1.2 Å for Ag", "hse06_gap_eV": 2.49, "r2scan_rvv10_gap_without_spin_orbit_coupling_eV": 1.58, "spin_orbit_coupling_included": true, "bare_ionisation_energy_eV": 5.96, "bare_electron_affinity_eV": 3.46}, "film": {"formula": "Bi2O2Se", "space_group": "I4/mmm", "lattice_lengths_A": [3.884, 3.884, 12.224], "face": "(101)", "cells_in_the_ending": 1, "outer_planes_before_relaxing": "Bi, O at 0.4 Å, Se at 1.3 Å, O at 2.2 Å", "on_the_relaxed_bare_face": "each element's outermost atom lies at a depth of 0.0 Å for Bi, 0.2 Å for O and 1.1 Å for Se", "note": "The lattice lengths are the unstrained crystal's, and the bare levels the strained film's.", "hse06_gap_eV": 0.86, "r2scan_rvv10_gap_without_spin_orbit_coupling_eV": 0.85, "spin_orbit_coupling_included": true, "bare_ionisation_energy_eV": 4.67, "bare_electron_affinity_eV": 3.81}, "fit": "4 cells of Bi₂O₂Se(101) on 2 of AgCu₂PS₄(010), with [010] along [100], in 93.2 Å² and 216 atoms; the film is strained by −2.4% and −4.1% in the plane and +3.1% along its normal", "values": {"valence_offset_eV": 0.39, "conduction_offset_eV": -1.25, "work_of_separation_J_per_m2": 0.43, "shortest_distance_across_A": 2.04, "interface_dipole_eV": -0.9, "alignment": "straddling (type I), with the lower conduction edge in Bi₂O₂Se and the higher valence edge in Bi₂O₂Se"}, "standard_errors": {}, "definitions": {"valence_offset_eV": "The film's valence edge less the substrate's.", "conduction_offset_eV": "The film's conduction edge less the substrate's.", "work_of_separation_J_per_m2": "The energy to part the interface into two relaxed slabs, with the film still strained.", "shortest_distance_across_A": "The shortest distance between an atom of the substrate and one of the film.", "interface_dipole_eV": "How far joining raises the film's levels against the substrate's, from where a common vacuum level puts them."}, "search": ["the learned potential PET-MAD, with D3's dispersion, relaxed 32 placings, and has a work of separation of 0.48 J/m² for this one", "AgCu₂PS₄ ends, before relaxing and in one cell of its face, in Cu₂S₂, PS at 0.8 Å, AgS at 1.2 Å, AgS at 3.0 Å", "Bi₂O₂Se ends, before relaxing and in one cell of its face, in Bi, O at 0.4 Å, Se at 1.3 Å, O at 2.2 Å"], "other_endings": [], "bonding": "shortest distance across 2.04 Å (O–Cu, the film's atom first); contacts within 1.17 times their covalent radii and 0.7 Å of both atoms' shortest: O–Cu 2.1 per nm² at 2.04 Å", "structure": {"cell_A": [[0.0, 7.581, 0.0], [-12.296, 0.0, 0.0], [0.0, 0.0, 53.76]], "symbols": "S S Cu Cu S P Ag S S Ag P S Cu Cu S S S S Cu Cu S P Ag S S Ag P S Cu Cu S S S S Cu Cu S P Ag S S Ag P S Cu Cu S S S S Cu Cu S P Ag S S Ag P S Cu Cu S S S S Cu Cu S P Ag S S Ag P S Cu Cu S S S S Cu Cu S P Ag S S Ag P S Cu Cu S S Bi O Se O Bi Bi O Se O Bi Bi O Se O Bi Bi O Se O Bi Bi O Se O Bi Bi O Se O Bi Bi O Se O Bi Bi O Se O Bi Bi O Se O Bi Bi O Se O Bi Bi O Se O Bi Bi O Se O Bi Bi O Se O Bi Bi O Se O Bi Bi O Se O Bi Bi O Se O Bi Bi O Se O Bi Bi O Se O Bi Bi O Se O Bi Bi O Se O Bi Bi O Se O Bi Bi O Se O Bi Bi O Se O Bi Bi O Se O Bi", "substrate_atoms": 96, "positions_from_the_learned_potential_A": [[-0.81, 2.13, 6.73], [-0.81, 5.48, 6.74], [-2.88, 1.99, 7.53], [-2.89, 5.6, 7.53], [-4.13, 3.8, 7.23], [-0.05, 3.8, 7.63], [-6.21, 0.01, 7.97], [-3.68, 0.01, 8.15], [-0.53, 3.79, 9.69], [-3.07, 3.79, 9.7], [-3.1, 0.0, 10.14], [-1.04, 7.58, 10.34], [-6.14, 1.93, 10.87], [-6.14, 5.64, 10.87], [-3.87, 1.7, 11.04], [-3.87, 5.89, 11.04], [-0.79, 2.12, 13.03], [-0.79, 5.47, 13.03], [-3.04, 1.88, 13.18], [-3.04, 5.71, 13.18], [-4.11, 3.79, 13.77], [-0.02, 3.79, 13.98], [-6.14, 0.0, 14.22], [-3.64, 0.0, 14.33], [-0.56, 3.79, 15.98], [-3.06, 3.79, 16.08], [-3.1, 0.0, 16.33], [-1.04, 0.0, 16.53], [-6.12, 1.92, 17.13], [-6.12, 5.67, 17.13], [-3.86, 1.68, 17.27], [-3.86, 5.91, 17.27], [-0.78, 2.1, 19.28], [-0.77, 5.49, 19.28], [-3.04, 1.89, 19.4], [-3.04, 5.69, 19.4], [-4.07, 3.79, 20.04], [-12.29, 3.79, 20.17], [-6.02, 0.0, 20.36], [-3.54, 0.0, 20.53], [-0.55, 3.8, 22.2], [-3.07, 3.8, 22.39], [-3.14, 0.01, 22.57], [-1.03, 0.01, 22.92], [-6.08, 1.87, 23.56], [-6.08, 5.72, 23.56], [-3.83, 1.67, 23.52], [-3.83, 5.92, 23.52], [-6.96, 2.13, 6.73], [-6.96, 5.48, 6.74], [-9.03, 1.99, 7.53], [-9.03, 5.6, 7.53], [-10.28, 3.8, 7.23], [-6.2, 3.8, 7.63], [-0.06, 0.01, 7.97], [-9.83, 0.01, 8.15], [-6.68, 3.79, 9.69], [-9.22, 3.79, 9.7], [-9.24, 0.0, 10.14], [-7.18, 7.58, 10.34], [-12.28, 1.93, 10.87], [-12.29, 5.64, 10.87], [-10.02, 1.7, 11.04], [-10.02, 5.89, 11.04], [-6.93, 2.12, 13.03], [-6.93, 5.47, 13.03], [-9.19, 1.88, 13.18], [-9.19, 5.71, 13.18], [-10.26, 3.79, 13.77], [-6.17, 3.79, 13.98], [-12.28, 0.0, 14.22], [-9.79, 0.0, 14.33], [-6.71, 3.79, 15.98], [-9.21, 3.79, 16.08], [-9.25, 0.0, 16.33], [-7.19, 0.0, 16.53], [-12.27, 1.92, 17.13], [-12.27, 5.67, 17.13], [-10.01, 1.68, 17.27], [-10.01, 5.91, 17.27], [-6.9, 2.14, 19.32], [-6.9, 5.45, 19.32], [-9.15, 1.9, 19.37], [-9.15, 5.67, 19.38], [-10.23, 3.79, 19.99], [-6.12, 3.79, 20.3], [-12.24, 0.0, 20.56], [-9.73, 0.0, 20.44], [-6.6, 3.8, 22.36], [-9.09, 3.82, 22.26], [-9.18, 0.01, 22.43], [-7.11, 0.01, 22.69], [-12.07, 1.81, 22.82], [-12.07, 5.78, 22.82], [-9.94, 1.67, 23.41], [-9.95, 5.94, 23.42], [-4.7, 0.02, 47.03], [-5.95, 5.7, 46.86], [-8.93, 0.01, 45.91], [-5.5, 0.02, 45.02], [-6.74, 5.7, 44.81], [-3.81, 0.02, 43.32], [-5.09, 5.7, 43.04], [-7.88, 0.01, 42.11], [-4.5, 0.01, 41.17], [-5.72, 5.7, 40.82], [-8.92, 5.71, 39.58], [-3.99, 5.7, 39.23], [-6.76, 0.01, 38.29], [-3.37, 0.01, 37.35], [-4.6, 5.7, 37.0], [-7.79, 5.71, 35.76], [-9.02, 0.02, 35.41], [-5.63, 0.01, 34.47], [-8.39, 5.7, 33.54], [-3.47, 5.7, 33.18], [-6.67, 5.71, 31.94], [-7.89, 0.02, 31.59], [-4.53, 0.01, 30.72], [-7.25, 5.71, 29.7], [-8.5, 0.02, 29.44], [-5.7, 5.7, 27.64], [-6.95, 0.02, 27.58], [-3.45, 0.02, 26.92], [-6.6, 5.68, 25.58], [-8.08, 0.01, 25.69], [-10.85, 1.92, 47.03], [-12.1, 0.02, 46.86], [-2.78, 1.91, 45.91], [-11.64, 1.91, 45.02], [-0.59, 0.02, 44.81], [-9.96, 1.91, 43.32], [-11.24, 0.02, 43.04], [-1.73, 1.91, 42.11], [-10.65, 1.91, 41.17], [-11.87, 0.01, 40.82], [-2.77, 0.03, 39.58], [-10.14, 0.02, 39.23], [-0.61, 1.91, 38.29], [-9.52, 1.91, 37.35], [-10.74, 0.01, 37.0], [-1.65, 0.03, 35.76], [-2.87, 1.91, 35.41], [-11.78, 1.91, 34.47], [-2.24, 0.01, 33.54], [-9.62, 0.01, 33.18], [-0.52, 0.03, 31.94], [-1.74, 1.91, 31.59], [-10.67, 1.91, 30.72], [-1.22, 0.02, 29.76], [-2.52, 1.91, 29.48], [-11.86, 0.02, 28.12], [-0.78, 1.92, 27.83], [-9.66, 1.93, 27.04], [-0.23, 0.02, 26.04], [-1.45, 1.91, 25.74], [-4.7, 3.81, 47.03], [-5.95, 1.91, 46.86], [-8.93, 3.8, 45.91], [-5.5, 3.81, 45.02], [-6.74, 1.91, 44.81], [-3.81, 3.81, 43.32], [-5.09, 1.91, 43.04], [-7.88, 3.81, 42.11], [-4.5, 3.81, 41.17], [-5.72, 1.91, 40.82], [-8.92, 1.92, 39.58], [-3.99, 1.91, 39.23], [-6.76, 3.81, 38.29], [-3.37, 3.81, 37.35], [-4.6, 1.91, 37.0], [-7.79, 1.92, 35.76], [-9.02, 3.81, 35.41], [-5.63, 3.81, 34.47], [-8.39, 1.91, 33.54], [-3.47, 1.91, 33.18], [-6.67, 1.92, 31.94], [-7.89, 3.81, 31.59], [-4.54, 3.8, 30.7], [-7.25, 1.91, 29.7], [-8.51, 3.81, 29.43], [-5.7, 1.92, 27.64], [-6.98, 3.81, 27.56], [-3.51, 3.8, 26.77], [-6.6, 1.94, 25.58], [-8.02, 3.81, 25.64], [-10.85, 5.71, 47.03], [-12.1, 3.81, 46.86], [-2.78, 5.7, 45.91], [-11.64, 5.7, 45.02], [-0.59, 3.81, 44.81], [-9.96, 5.7, 43.32], [-11.24, 3.81, 43.04], [-1.73, 5.7, 42.11], [-10.65, 5.7, 41.17], [-11.87, 3.8, 40.82], [-2.77, 3.82, 39.58], [-10.14, 3.81, 39.23], [-0.61, 5.7, 38.29], [-9.52, 5.7, 37.35], [-10.74, 3.8, 37.0], [-1.65, 3.82, 35.76], [-2.87, 5.7, 35.41], [-11.78, 5.7, 34.47], [-2.24, 3.81, 33.54], [-9.62, 3.8, 33.18], [-0.52, 3.82, 31.94], [-1.74, 5.7, 31.59], [-10.67, 5.7, 30.72], [-1.22, 3.81, 29.76], [-2.53, 5.71, 29.48], [-11.88, 3.81, 28.11], [-0.78, 5.7, 27.83], [-9.66, 5.68, 27.04], [-0.23, 3.81, 25.98], [-1.45, 5.72, 25.74]], "relaxed_positions_A": [[-0.81, 2.13, 6.73], [-0.81, 5.48, 6.74], [-2.88, 1.99, 7.53], [-2.89, 5.6, 7.53], [-4.13, 3.8, 7.23], [-0.05, 3.8, 7.63], [-6.21, 0.01, 7.97], [-3.68, 0.01, 8.15], [-0.53, 3.79, 9.69], [-3.07, 3.79, 9.7], [-3.1, 0.0, 10.14], [-1.04, 7.58, 10.34], [-6.14, 1.93, 10.87], [-6.14, 5.64, 10.87], [-3.87, 1.7, 11.04], [-3.87, 5.89, 11.04], [-0.79, 2.12, 13.03], [-0.79, 5.47, 13.03], [-3.04, 1.88, 13.18], [-3.04, 5.71, 13.18], [-4.11, 3.79, 13.77], [-0.02, 3.79, 13.98], [-6.14, 0.0, 14.22], [-3.64, 0.0, 14.33], [-0.56, 3.79, 15.98], [-3.06, 3.79, 16.08], [-3.1, 0.0, 16.33], [-1.04, 0.0, 16.53], [-6.12, 1.92, 17.13], [-6.12, 5.67, 17.13], [-3.86, 1.68, 17.27], [-3.86, 5.91, 17.27], [-0.77, 2.1, 19.27], [-0.77, 5.48, 19.27], [-3.03, 1.9, 19.41], [-3.03, 5.69, 19.41], [-4.08, 3.79, 20.04], [-12.29, 3.79, 20.18], [-6.05, 0.0, 20.39], [-3.56, 0.0, 20.52], [-0.57, 3.8, 22.19], [-3.09, 3.8, 22.39], [-3.15, 0.01, 22.56], [-1.04, 0.01, 22.9], [-6.09, 1.86, 23.63], [-6.08, 5.73, 23.63], [-3.84, 1.67, 23.51], [-3.84, 5.92, 23.51], [-6.96, 2.13, 6.73], [-6.96, 5.48, 6.74], [-9.03, 1.99, 7.53], [-9.03, 5.6, 7.53], [-10.28, 3.8, 7.23], [-6.2, 3.8, 7.63], [-0.06, 0.01, 7.97], [-9.83, 0.01, 8.15], [-6.68, 3.79, 9.69], [-9.22, 3.79, 9.7], [-9.24, 0.0, 10.14], [-7.18, 7.58, 10.34], [-12.28, 1.93, 10.87], [-12.29, 5.64, 10.87], [-10.02, 1.7, 11.04], [-10.02, 5.89, 11.04], [-6.93, 2.12, 13.03], [-6.93, 5.47, 13.03], [-9.19, 1.88, 13.18], [-9.19, 5.71, 13.18], [-10.26, 3.79, 13.77], [-6.17, 3.79, 13.98], [-12.28, 0.0, 14.22], [-9.79, 0.0, 14.33], [-6.71, 3.79, 15.98], [-9.21, 3.79, 16.08], [-9.25, 0.0, 16.33], [-7.19, 0.0, 16.53], [-12.27, 1.92, 17.13], [-12.27, 5.67, 17.13], [-10.01, 1.68, 17.27], [-10.01, 5.91, 17.27], [-6.9, 2.13, 19.31], [-6.9, 5.46, 19.31], [-9.14, 1.91, 19.39], [-9.14, 5.68, 19.39], [-10.23, 3.79, 19.98], [-6.13, 3.79, 20.32], [-12.27, 0.0, 20.54], [-9.75, 0.0, 20.45], [-6.61, 3.8, 22.36], [-9.11, 3.8, 22.27], [-9.2, 0.01, 22.45], [-7.13, 0.01, 22.69], [-12.08, 1.8, 22.8], [-12.08, 5.79, 22.8], [-9.96, 1.67, 23.41], [-9.96, 5.92, 23.42], [-4.72, 0.02, 47.1], [-5.98, 5.7, 46.92], [-8.95, 0.01, 45.98], [-5.52, 0.01, 45.09], [-6.76, 5.7, 44.87], [-3.83, 0.01, 43.38], [-5.12, 5.7, 43.1], [-7.91, 0.01, 42.18], [-4.52, 0.01, 41.24], [-5.75, 5.69, 40.89], [-8.94, 5.71, 39.65], [-4.02, 5.7, 39.29], [-6.78, 0.01, 38.36], [-3.4, 0.01, 37.42], [-4.62, 5.69, 37.07], [-7.82, 5.71, 35.83], [-9.04, 0.01, 35.48], [-5.65, 0.01, 34.54], [-8.42, 5.7, 33.6], [-3.49, 5.69, 33.25], [-6.69, 5.71, 32.01], [-7.91, 0.01, 31.66], [-4.54, 0.01, 30.76], [-7.26, 5.7, 29.75], [-8.52, 0.02, 29.52], [-5.72, 5.69, 27.68], [-6.95, 0.01, 27.61], [-3.46, 0.01, 26.93], [-6.6, 5.67, 25.61], [-8.09, 0.01, 25.75], [-10.87, 1.91, 47.1], [-12.13, 0.01, 46.92], [-2.8, 1.9, 45.98], [-11.67, 1.91, 45.09], [-0.61, 0.01, 44.87], [-9.98, 1.91, 43.38], [-11.26, 0.01, 43.1], [-1.76, 1.91, 42.18], [-10.67, 1.91, 41.24], [-11.9, 0.01, 40.89], [-2.8, 0.02, 39.65], [-10.17, 0.01, 39.29], [-0.63, 1.91, 38.36], [-9.54, 1.91, 37.42], [-10.77, 0.01, 37.07], [-1.67, 0.02, 35.83], [-2.89, 1.91, 35.48], [-11.8, 1.91, 34.54], [-2.27, 0.01, 33.6], [-9.64, 0.01, 33.25], [-0.54, 0.02, 32.01], [-1.76, 1.91, 31.66], [-10.68, 1.91, 30.74], [-1.23, 0.01, 29.81], [-2.54, 1.91, 29.56], [-11.89, 0.01, 28.17], [-0.79, 1.92, 27.87], [-9.66, 1.93, 27.06], [-0.24, 0.01, 26.07], [-1.46, 1.9, 25.8], [-4.72, 3.81, 47.1], [-5.98, 1.91, 46.92], [-8.95, 3.8, 45.98], [-5.52, 3.8, 45.09], [-6.76, 1.91, 44.87], [-3.83, 3.8, 43.38], [-5.12, 1.91, 43.1], [-7.91, 3.8, 42.18], [-4.52, 3.8, 41.24], [-5.75, 1.9, 40.89], [-8.94, 1.92, 39.65], [-4.02, 1.91, 39.29], [-6.78, 3.8, 38.36], [-3.4, 3.8, 37.42], [-4.62, 1.9, 37.07], [-7.82, 1.92, 35.83], [-9.04, 3.8, 35.48], [-5.65, 3.8, 34.54], [-8.42, 1.91, 33.6], [-3.49, 1.9, 33.25], [-6.69, 1.92, 32.01], [-7.91, 3.8, 31.66], [-4.56, 3.8, 30.73], [-7.26, 1.91, 29.75], [-8.53, 3.81, 29.51], [-5.72, 1.92, 27.68], [-6.98, 3.8, 27.59], [-3.53, 3.8, 26.75], [-6.6, 1.94, 25.61], [-8.02, 3.8, 25.68], [-10.87, 5.7, 47.1], [-12.13, 3.8, 46.92], [-2.8, 5.7, 45.98], [-11.67, 5.7, 45.09], [-0.61, 3.8, 44.87], [-9.98, 5.7, 43.38], [-11.26, 3.8, 43.1], [-1.76, 5.7, 42.18], [-10.67, 5.7, 41.24], [-11.9, 3.8, 40.89], [-2.8, 3.81, 39.65], [-10.17, 3.8, 39.29], [-0.63, 5.7, 38.36], [-9.54, 5.7, 37.42], [-10.77, 3.8, 37.07], [-1.67, 3.81, 35.83], [-2.89, 5.7, 35.48], [-11.8, 5.7, 34.54], [-2.27, 3.8, 33.6], [-9.64, 3.8, 33.25], [-0.54, 3.81, 32.01], [-1.76, 5.7, 31.66], [-10.68, 5.7, 30.74], [-1.23, 3.8, 29.81], [-2.54, 5.71, 29.56], [-11.89, 3.8, 28.17], [-0.79, 5.69, 27.88], [-9.66, 5.68, 27.06], [-0.24, 3.8, 26.02], [-1.46, 5.71, 25.81]], "largest_force_eV_per_A": 0.061}, "notes_on_the_results": {"warnings": ["The comparison with measurements had no search of the whole zone, and took every spin–orbit shift from r²SCAN, so it doesn't test how the edges of Bi₂O₂Se are found here."]}, "run_times": ["structure search with the learned potential PET-MAD and D3 (216 atoms): 522 s on 16 vCPUs (AMD EPYC).", "r²SCAN+rVV10 potentials and edges of a bulk crystal in our DFT code, 2 runs (5 to 16 atoms): 5 to 9 s each on 16 vCPUs (AMD EPYC).", "HSE06 band edges of a bulk crystal in our DFT code, 2 runs (5 to 16 atoms): 6 to 15 s each on 16 vCPUs (AMD EPYC).", "r²SCAN+rVV10 relaxation of a slab in our DFT code, 3 runs (96 to 216 atoms): 66 to 1,002 s each on 16 vCPUs (AMD EPYC, Intel Xeon).", "r²SCAN+rVV10 single point of a slab in our DFT code, 3 runs (96 to 216 atoms): 53 to 904 s each on 16 vCPUs (AMD EPYC).", "HSE06 band edges of AgCu₂PS₄, at listed points and over the zone, in our DFT code (16 atoms): 28 s on 16 vCPUs (AMD EPYC).", "HSE06 band edges of Bi₂O₂Se, at listed points and over the zone, in our DFT code (5 atoms): 14 s on 16 vCPUs (AMD EPYC).", "HSE06 band edges of Bi₂O₂Se over the zone, without and with spin–orbit coupling, each started from r²SCAN, in our DFT code (5 atoms): 34 s on 16 vCPUs (Intel Xeon)."]}